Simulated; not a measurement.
{"material": "amorphous Si₅₅Ta₂₅Sc₂₀ oxynitride with 29% N", "family": "silicate, aluminate and oxynitride glasses", "design": {"Al": 0, "Mg": 0, "Sr": 0, "La": 0, "Y": 0, "Sc": 20, "Ta": 25, "Ti": 0, "nitrogen": 29}, "nominal_atomic_percent": {"Si": 19.87, "Ta": 9.03, "Sc": 7.22, "O": 45.35, "N": 18.52}, "method": "One small cell of this glass, which a learned potential quenched from the melt. r²SCAN in the DFT code relaxed the atoms without spin, in a cell whose volume the potential had set, and HSE06 was run on the result. A gap lies between a cell's highest filled and lowest empty levels at Γ, so tail and defect states count. The formation energy is from the elements' crystals and O₂ and N₂ molecules, with no correction. The quench is many orders of magnitude faster than any real melt's, and the glass has no hydrogen or pores, so a deposited film may be denser or lighter. This composition may crystallise, unmix or lose nitrogen when it is really melted.", "check_against_measurements": "None of these values has been checked against measurements.", "atoms_in_the_cell": {"N": 15, "O": 37, "Sc": 5, "Si": 16, "Ta": 8}, "shows_crystalline_order": false, "formation_energy_ev_per_atom": -2.421, "r2scan_gap_ev": 2.158, "hse06_gap_ev": 3.054, "relaxation": {"converged": true, "steps": 18, "energy_change_ev": -0.587, "largest_force_left_ev_per_angstrom": 0.035}, "structure_from_the_learned_potential": {"cubic_cell_side_angstrom": 10.295, "positions_angstrom": {"N": [[8.892, 0.8, 2.214], [3.575, 0.163, 0.08], [4.222, 2.207, 1.943], [2.486, 6.657, 6.63], [0.794, 6.194, 3.339], [4.873, 5.216, 3.029], [6.541, 9.642, 8.873], [6.377, 1.048, 0.886], [5.171, 8.168, 5.939], [8.347, 1.556, 9.566], [0.087, 3.317, 2.583], [7.481, 7.496, 7.342], [6.634, 1.843, 7.321], [0.293, 5.538, 9.016], [5.093, 7.35, 9.787]], "O": [[4.599, 3.522, 6.632], [2.078, 0.822, 8.171], [4.729, 9.493, 1.971], [10.169, 8.047, 7.556], [4.19, 2.267, 8.898], [6.655, 3.837, 1.877], [2.173, 8.055, 9.53], [6.558, 5.912, 5.224], [5.133, 4.635, 10.039], [3.572, 10.111, 4.094], [2.75, 4.722, 1.61], [8.516, 5.294, 3.262], [9.229, 4.071, 0.388], [2.74, 9.112, 6.555], [7.979, 9.146, 0.522], [9.119, 2.153, 6.977], [3.03, 7.416, 1.778], [1.847, 0.956, 5.534], [1.831, 2.402, 10.234], [9.531, 8.387, 2.573], [6.142, 0.296, 4.828], [8.281, 9.761, 6.296], [9.722, 1.529, 4.568], [3.545, 7.508, 4.244], [9.362, 7.598, 5.122], [8.11, 6.357, 9.868], [3.081, 5.47, 8.728], [5.284, 5.928, 7.55], [1.329, 0.872, 2.928], [10.141, 4.316, 5.124], [4.321, 0.845, 6.77], [8.11, 4.088, 8.383], [7.013, 3.12, 4.543], [1.188, 8.871, 4.228], [1.835, 3.494, 7.115], [2.873, 4.786, 4.764], [7.04, 8.961, 3.03]], "Sc": [[8.042, 2.489, 1.167], [0.416, 2.67, 5.975], [0.993, 3.964, 0.667], [7.853, 1.495, 5.375], [6.269, 9.887, 6.889]], "Si": [[1.963, 0.004, 4.117], [10.056, 4.739, 3.575], [2.866, 1.449, 9.482], [6.166, 6.831, 6.468], [4.768, 0.777, 1.24], [8.37, 9.461, 2.179], [5.009, 2.212, 7.485], [4.627, 5.83, 9.084], [8.037, 2.432, 8.165], [3.435, 7.82, 5.858], [2.745, 0.388, 6.795], [10.159, 1.653, 2.995], [0.067, 7.724, 3.815], [7.302, 0.315, 10.016], [8.878, 8.256, 6.541], [8.994, 5.04, 9.4]], "Ta": [[2.885, 5.938, 3.171], [6.747, 4.716, 3.716], [5.301, 9.219, 3.922], [7.004, 7.835, 9.347], [3.649, 8.465, 0.399], [4.679, 3.948, 1.522], [1.298, 6.939, 8.255], [3.09, 4.705, 6.65]]}}, "structure_relaxed_by_dft": {"cubic_cell_side_angstrom": 10.295, "positions_angstrom": {"N": [[8.848, 0.778, 2.226], [3.59, 0.152, 0.091], [4.209, 2.179, 2.013], [2.469, 6.64, 6.565], [0.774, 6.127, 3.365], [4.855, 5.183, 3.066], [6.536, 9.551, 8.873], [6.346, 1.097, 0.818], [5.225, 8.164, 5.968], [8.354, 1.515, 9.546], [10.269, 3.26, 2.61], [7.622, 7.594, 7.233], [6.582, 1.848, 7.369], [0.18, 5.81, 8.608], [5.013, 7.325, 9.988]], "O": [[4.629, 3.713, 6.764], [2.072, 0.744, 8.173], [4.757, 9.498, 1.988], [10.262, 8.432, 7.379], [4.126, 2.272, 8.887], [6.676, 3.777, 1.94], [2.186, 8.06, 9.526], [6.489, 5.814, 5.318], [5.2, 4.569, 10.062], [3.547, 10.046, 4.128], [2.768, 4.708, 1.617], [8.479, 5.277, 3.316], [9.443, 4.173, 0.261], [2.829, 9.071, 6.633], [7.947, 9.156, 0.528], [9.053, 2.18, 6.961], [2.928, 7.429, 1.844], [1.782, 0.855, 5.544], [1.808, 2.333, 10.235], [9.537, 8.36, 2.524], [6.084, 0.291, 4.803], [8.224, 9.871, 6.19], [9.689, 1.508, 4.6], [3.644, 7.456, 4.249], [9.345, 7.662, 5.053], [8.128, 6.393, 9.82], [3.249, 5.437, 8.59], [5.739, 6.234, 7.933], [1.29, 0.843, 2.949], [10.146, 4.254, 5.151], [4.269, 0.958, 6.712], [8.095, 4.09, 8.414], [6.919, 3.095, 4.586], [1.213, 8.803, 4.197], [1.805, 3.389, 7.163], [2.814, 4.731, 4.771], [7.04, 8.915, 3.056]], "Sc": [[8.079, 2.488, 1.108], [0.377, 2.617, 5.999], [1.039, 3.803, 0.878], [7.836, 1.515, 5.381], [6.26, 9.934, 6.906]], "Si": [[1.948, 10.246, 4.106], [10.018, 4.711, 3.618], [2.849, 1.395, 9.475], [6.295, 6.876, 6.471], [4.764, 0.783, 1.249], [8.363, 9.426, 2.143], [4.965, 2.287, 7.489], [4.683, 5.804, 9.193], [8.006, 2.441, 8.187], [3.489, 7.787, 5.858], [2.748, 0.367, 6.78], [10.105, 1.592, 3.028], [0.072, 7.681, 3.753], [7.292, 0.268, 10.019], [8.923, 8.415, 6.433], [9.052, 5.118, 9.294]], "Ta": [[2.937, 5.89, 3.182], [6.729, 4.676, 3.746], [5.315, 9.211, 3.9], [6.886, 7.698, 9.188], [3.58, 8.454, 0.455], [4.717, 3.887, 1.549], [1.253, 7.196, 8.072], [2.97, 4.656, 6.667]]}}, "run_times": ["a learned potential's quench at 7 K/ps in LAMMPS, 4 melts to a run, 4 runs (399 to 401 atoms): 3,858 to 4,251 s each on 4 vCPUs (AMD EPYC).", "a learned potential's quench of 6 small cells in LAMMPS (80 atoms): 247 s on 4 vCPUs (AMD EPYC).", "r²SCAN relaxation, 6 runs (80 to 81 atoms): 57 to 161 s each on 16 vCPUs (AMD EPYC).", "r²SCAN single point, 6 runs (80 to 81 atoms): 6 to 12 s each on 16 vCPUs (AMD EPYC).", "HSE06 single point, 6 runs (80 to 81 atoms): 14 to 24 s each on 16 vCPUs (AMD EPYC)."]}